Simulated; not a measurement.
{"material": "P6₃/mmc ZrNi₃(10-10) on P-4m2 AlGaAs₂(100) [zincblende (110)]", "family": "metals on semiconductors and insulators", "design": {"substrate": "AlGaAs2", "film": "ZrNi3", "fit": 1}, "method": "One abrupt interface between two stoichiometric slabs in vacuum, at 0 K, with the film strained to the substrate. Indices are on the axes of each space group's standard setting. Each crystal was relaxed beforehand in r²SCAN+rVV10 in VASP. The learned potential PET-MAD ranked its faces and endings, and with D3 chose the arrangement, and but for magnetic metals and some other magnets set the film's thinning and inner displacements and each slab's far face, which DFT holds as they are. r²SCAN+rVV10 in our DFT code (PAW, 480 eV, dipole correction) relaxed up to 6 Å on each side of the interface, and the same atoms of each slab alone, for up to three pairs of endings. The values are those of the pair with the highest work of separation less the cost of its two cuts, which is the potential's less what the bare slabs gain in DFT. Band edges are those of the unstrained bulk crystals in HSE06, plus any spin–orbit shift from r²SCAN in VASP, lined up by the atoms' potentials in each slab's middle, and followed to the interface along any field there.", "check_against_measurements": {"summary": "The barriers were compared with published measurements on 249 pairs, whatever face was measured and with a pair's two barriers related by its measured gap, and were 0.45 eV off for electrons and 0.53 for holes (root mean square), with the largest misses on wide gaps. Their differences between two substrates under one metal beat predicting none, though for electrons only narrowly without the gaps of over 5 eV, but those between two metals on one substrate didn't: they were 0.44 eV off against 0.38, though 70% of those measured at 0.2 eV or more had the right sign. The works were compared with those of 62 pairs, mostly from liquid drops on ceramics or glass and then raised by 28% (the median by which the solid metals' calculated surface energies exceed their liquids' measured surface tensions), and were 0.76 J/m² too high on average, most of all on nitrides, SiC and diamond, and their differences were worse than predicting none (1.04 against 0.54 J/m²). The dipole is unchecked. Where two metals' barriers were calculated to differ by 0.65 eV or more, the measured difference was typically a third of that, so a ranking of metals is the calculation's, and may not hold in real contacts. The 25 electron barriers that were calculated at 0.6 eV or less, with 1.5 eV or more for holes, were 0.5 eV too low on average. About a fifth of the library was added after this comparison: most of its magnets, ordered alloys and semimetals, every crystal of over 24 atoms, and those with Pr, Nd or a noble gas. Eleven electron barriers with those metals, seven of them Cr's, were then 0.77 eV off, or 0.43 without Cr on BN, which was 2.2 eV too low. Three more were stopped unfinished.", "properties": {"electron barrier": {"bar": "missed, with an error in a change of substrate of 0.63 eV, against a bar of 0.40 and 1.31 for predicting no change", "least_change_taken_as_resolved": "0.65 eV"}, "hole barrier": {"bar": "missed, with an error in a change of substrate of 0.80 eV, against a bar of 0.40 and 1.71 for predicting no change", "least_change_taken_as_resolved": "0.8 eV"}}, "failed": {"a barrier's change between two metals on one substrate": "an error of 0.44 eV, against a bar of 0.40 and 0.38 for predicting no change", "work of separation": "an error in a change of 1.04 J/m², against a bar of 0.45 and 0.54 for predicting no change"}}, "known_limit": "Against measurements of liquid metals on crystals with a gap, this method's works of separation did worse than predicting no change. They are those of ideal, clean faces, and can be many times the measured ones, above all on diamond, SiC and nitrides.", "warnings": ["Under this face, AlGaAs₂'s ordered cell has planes with unlike shares of Ga and Al, where a random alloy's are alike. So its bare levels and the values belong to this ordering and ending, and needn't be the alloy's.", "AlGaAs₂ is a small ordered cell, which stands for a crystal whose mixed atoms are usually disordered. Its gap and band edges may differ from a random one's by a few tenths of an eV.", "Nothing tests how far the two crystals would react in time, or whether this interface could be grown. Other faces, endings or oxygen contents can give very different values."], "caution": "Some of these results are doubtful; see the notes after them.", "substrate": {"formula": "AlGaAs2", "space_group": "P-4m2", "lattice_lengths_A": [3.996, 3.996, 5.672], "face": "(100)", "cells_in_the_ending": 1, "outer_planes_before_relaxing": "AlAs, GaAs at 2.0 Å", "on_the_relaxed_bare_face": "each element's outermost atom lies at a depth of 0.0 Å for As, 0.7 Å for Al and 2.1 Å for Ga", "hse06_gap_eV": 1.75, "r2scan_rvv10_gap_without_spin_orbit_coupling_eV": 1.46, "spin_orbit_coupling_included": true, "bare_ionisation_energy_eV": 5.41, "bare_electron_affinity_eV": 3.66}, "film": {"formula": "ZrNi3", "space_group": "P6_3/mmc", "lattice_lengths_A": [5.248, 5.248, 4.263], "face": "(10-10)", "cells_in_the_ending": 1, "outer_planes_before_relaxing": "Ni₂, ZrNi at 0.8 Å, ZrNi at 2.4 Å", "on_the_relaxed_bare_face": "each element's outermost atom lies at a depth of 0.0 Å for Ni and 0.7 Å for Zr", "note": "The lattice lengths are the unstrained crystal's, and the bare levels the strained film's.", "bare_work_function_eV": 4.89}, "fit": "4 cells of ZrNi₃(10-10) on 4 of AlGaAs₂(100), with [1-213] along [011], in 90.7 Å² and 192 atoms; the film is strained by +3.6% and −2.2% in the plane and −0.5% along its normal", "values": {"electron_barrier_eV": 0.86, "hole_barrier_eV": 0.89, "work_of_separation_J_per_m2": 2.59, "shortest_distance_across_A": 2.25, "interface_dipole_eV": 0.37}, "standard_errors": {"work_of_separation_J_per_m2": 0.03, "electron_barrier_eV": 0.04, "hole_barrier_eV": 0.04, "interface_dipole_eV": 0.02}, "definitions": {"electron_barrier_eV": "The substrate's conduction edge less the Fermi level.", "hole_barrier_eV": "The Fermi level less the substrate's valence edge.", "work_of_separation_J_per_m2": "The energy to part the interface into two relaxed slabs, with the film still strained.", "shortest_distance_across_A": "The shortest distance between an atom of the substrate and one of the film.", "interface_dipole_eV": "How far joining raises the film's levels against the substrate's, from where a common vacuum level puts them.", "standard_errors": "Rough allowances for tied endings, a field in a slab, charge in r²SCAN's bands or a semimetal's gap on the k-mesh. They aren't statistical, and leave out the method's own error."}, "search": ["the learned potential PET-MAD, with D3's dispersion, relaxed 32 placings of 4 pairs of endings, and has a work of separation of 2.69 J/m² for this one", "AlGaAs₂ ends, before relaxing and in one cell of its face, in AlAs, GaAs at 2.0 Å", "ZrNi₃ ends, before relaxing and in one cell of its face, in Ni₂, ZrNi at 0.8 Å, ZrNi at 2.4 Å", "AlGaAs₂'s indices are on its ordered cell's axes, and its (100) is the (110) face of its parent zincblende"], "other_endings": ["in the same DFT with AlGaAs₂ ending in GaAs, AlAs at 2.0 Å, which ranks 0.06 J/m² behind: electron barrier 0.78 eV, hole barrier 0.97 eV, dipole +0.33 eV and work of separation 2.53 J/m², with a bare ionisation energy of 5.52 eV for AlGaAs₂ and Ni–As nearest across (its joined cell's furthest atom, of As, moved 1.24 Å; less sure, for a rearranged joined cell and the start of a reaction or of mixing)", "in the same DFT with ZrNi₃ ending in ZrNi, Ni₂ at 0.8 Å, Ni₂ at 2.2 Å, ZrNi at 3.0 Å, which ranks 0.27 J/m² behind: electron barrier 0.87 eV, hole barrier 0.88 eV, dipole −0.57 eV and work of separation 2.30 J/m², with a bare work function of 3.96 eV for ZrNi₃ and Ni–Al nearest across (its joined cell's furthest atom, of Al, moved 1.73 Å; less sure, for a rearranged joined cell)", "another pair of endings ties with the first, in this ranking or in the potential's alone, so its values could have come first"], "bonding": "shortest distance across 2.25 Å (Ni–As, the film's atom first); contacts within 1.17 times their covalent radii and 0.7 Å of both atoms' shortest: Ni–As 9.9 per nm² at 2.25–2.53 Å, Ni–Al 9.9 per nm² at 2.29–2.65 Å, Zr–As 2.2 per nm² at 2.77–2.83 Å, Zr–Al 1.1 per nm² at 2.94 Å", "structure": {"cell_A": [[3.996, 5.672, 0.0], [-11.988, 5.672, 0.0], [0.0, 0.0, 50.4]], "symbols": "Ga As Al As Ga As Al As Ga As Al As Ga As Al As Ga As Al As Ga As Al As Ga As Al As Ga As Al As Ga As Al As Ga As Al As Ga As Al As Ga As Al As Ga As Al As Ga As Al As Ga As Al As Ga As Al As Ga As Al As Ga As Al As Ga As Al As Ga As Al As Ga As Al As Ga As Al As Ga As Al As Ga As Al As Ni Ni Ni Zr Zr Ni Ni Ni Ni Ni Ni Zr Zr Ni Ni Ni Ni Ni Ni Zr Zr Ni Ni Ni Ni Ni Ni Zr Zr Ni Ni Ni Ni Ni Ni Zr Zr Ni Ni Ni Ni Ni Ni Zr Zr Ni Ni Ni Ni Ni Ni Zr Zr Ni Ni Ni Ni Ni Ni Zr Zr Ni Ni Ni Ni Ni Ni Zr Zr Ni Ni Ni Ni Ni Ni Zr Zr Ni Ni Ni Ni Ni Ni Zr Zr Ni Ni Ni Ni Ni Ni Zr Zr Ni Ni Ni", "substrate_atoms": 96, "positions_from_the_learned_potential_A": [[-7.99, 5.25, 7.95], [-6.0, 9.75, 7.26], [-5.99, 8.52, 9.39], [-7.99, 7.1, 9.51], [-7.99, 5.65, 11.5], [-5.99, 9.89, 11.46], [-5.99, 8.51, 13.48], [-7.99, 7.09, 13.48], [-7.99, 5.67, 15.48], [-5.99, 9.92, 15.48], [-5.99, 8.51, 17.48], [-7.99, 7.09, 17.48], [-7.99, 5.67, 19.48], [-5.99, 9.92, 19.48], [-5.99, 8.51, 21.47], [-7.99, 7.09, 21.47], [-7.99, 5.67, 23.47], [-5.99, 9.92, 23.47], [-6.01, 8.49, 25.44], [-8.01, 7.09, 25.53], [-8.02, 5.59, 27.47], [-6.07, 9.95, 27.4], [-6.15, 8.48, 29.32], [-8.12, 6.58, 29.78], [-4.0, 5.25, 7.95], [-6.0, 4.08, 7.26], [-5.99, 2.85, 9.39], [-4.0, 7.1, 9.51], [-3.99, 5.65, 11.5], [-5.99, 4.22, 11.46], [-2.0, 8.51, 13.48], [-4.0, 7.09, 13.48], [-4.0, 5.67, 15.48], [-5.99, 4.25, 15.48], [-2.0, 8.51, 17.48], [-4.0, 7.09, 17.48], [-4.0, 5.67, 19.48], [-5.99, 4.25, 19.48], [-2.0, 8.51, 21.47], [-4.0, 7.09, 21.47], [-4.0, 5.67, 23.47], [-5.99, 4.25, 23.47], [-2.04, 8.46, 25.43], [-4.03, 7.05, 25.5], [-4.01, 5.48, 27.4], [-6.07, 4.15, 27.45], [-2.32, 8.45, 29.47], [-4.2, 6.8, 29.49], [-7.99, 10.93, 7.95], [1.99, 4.08, 7.26], [2.0, 2.85, 9.39], [-0.0, 1.43, 9.51], [-7.99, 11.33, 11.5], [2.0, 4.22, 11.46], [2.0, 2.84, 13.48], [-0.0, 1.42, 13.48], [0.0, 0.0, 15.48], [2.0, 4.25, 15.48], [2.0, 2.84, 17.48], [-0.0, 1.42, 17.48], [0.0, 0.0, 19.48], [2.0, 4.25, 19.48], [2.0, 2.84, 21.47], [-0.0, 1.42, 21.47], [0.0, 0.0, 23.47], [2.0, 4.25, 23.47], [-9.92, 8.59, 25.52], [0.05, 1.55, 25.39], [0.1, 0.28, 27.44], [2.13, 4.47, 27.48], [2.59, 3.98, 29.81], [0.38, 2.0, 29.27], [-0.0, 5.25, 7.95], [-2.0, 4.08, 7.26], [-2.0, 2.85, 9.39], [-0.0, 7.1, 9.51], [0.0, 5.65, 11.5], [-2.0, 4.22, 11.46], [-2.0, 2.84, 13.48], [-0.0, 7.09, 13.48], [-0.0, 5.67, 15.48], [-2.0, 4.25, 15.48], [-2.0, 2.84, 17.48], [-0.0, 7.09, 17.48], [-0.0, 5.67, 19.48], [-2.0, 4.25, 19.48], [-2.0, 2.84, 21.47], [-0.0, 7.09, 21.47], [-0.0, 5.67, 23.47], [-2.0, 4.25, 23.47], [-2.03, 2.82, 25.46], [-0.04, 7.08, 25.45], [-0.06, 5.58, 27.38], [-2.02, 4.09, 27.55], [-2.13, 2.9, 29.77], [-0.27, 6.94, 29.38], [1.41, 4.18, 43.14], [-7.94, 10.57, 43.14], [-0.27, 5.96, 42.51], [-1.77, 0.99, 42.46], [-10.76, 5.25, 40.96], [2.72, 4.54, 40.85], [1.06, 6.33, 40.14], [-0.61, 1.34, 40.14], [-8.09, 10.56, 38.73], [1.55, 4.2, 38.73], [-1.77, 1.0, 38.02], [-0.27, 5.96, 37.93], [2.72, 4.54, 36.43], [0.23, 3.83, 36.34], [-0.44, 1.36, 35.63], [0.89, 6.3, 35.64], [1.37, 4.15, 34.21], [-7.93, 10.57, 34.2], [0.72, 1.66, 33.48], [-1.8, 1.01, 33.46], [-10.79, 5.19, 31.8], [2.69, 4.55, 32.02], [1.08, 6.14, 31.07], [-0.66, 1.22, 31.13], [-4.59, 7.01, 43.14], [-1.95, 7.74, 43.14], [-6.26, 8.8, 42.51], [-7.76, 3.83, 42.46], [-4.77, 2.42, 40.96], [-3.27, 7.38, 40.85], [-4.93, 9.16, 40.14], [-6.61, 4.17, 40.14], [-2.1, 7.72, 38.73], [-4.44, 7.03, 38.73], [-7.77, 3.83, 38.02], [-6.27, 8.8, 37.93], [-3.27, 7.38, 36.43], [-5.77, 6.67, 36.34], [-6.42, 4.2, 35.63], [-5.11, 9.14, 35.62], [-4.64, 7.02, 34.22], [-1.89, 7.76, 34.2], [-5.24, 4.57, 33.51], [-7.74, 3.77, 33.45], [-4.65, 2.43, 31.87], [-3.16, 7.42, 31.66], [-4.86, 9.19, 31.15], [-6.5, 4.27, 31.25], [-3.59, 2.76, 43.14], [-0.95, 3.48, 43.14], [-5.27, 4.54, 42.51], [-2.77, 5.25, 42.46], [0.23, 3.83, 40.96], [-2.27, 3.12, 40.85], [-3.93, 4.91, 40.14], [-1.61, 5.59, 40.14], [-1.1, 3.47, 38.73], [-3.44, 2.78, 38.73], [-2.77, 5.25, 38.02], [-5.27, 4.54, 37.93], [-2.27, 3.12, 36.43], [-4.77, 2.42, 36.34], [-1.45, 5.62, 35.62], [-4.08, 4.9, 35.63], [-3.59, 2.8, 34.23], [-0.94, 3.5, 34.21], [-0.26, 5.93, 33.49], [-2.77, 5.37, 33.38], [0.21, 3.75, 31.82], [-2.27, 3.27, 32.04], [-3.91, 4.93, 31.06], [-1.49, 5.52, 31.01], [-9.58, 5.59, 43.14], [-6.95, 6.32, 43.14], [0.73, 1.71, 42.51], [-8.76, 8.08, 42.46], [-5.77, 6.67, 40.96], [-8.27, 5.96, 40.85], [-9.92, 7.74, 40.14], [-7.61, 8.43, 40.14], [-7.1, 6.3, 38.73], [-9.44, 5.62, 38.73], [-8.77, 8.09, 38.02], [0.73, 1.71, 37.93], [-8.27, 5.96, 36.43], [-10.76, 5.25, 36.34], [-7.44, 8.45, 35.62], [-10.1, 7.71, 35.62], [-9.6, 5.56, 34.18], [-6.95, 6.31, 34.2], [-6.3, 8.79, 33.48], [-8.8, 8.06, 33.43], [-5.74, 6.71, 31.86], [-8.26, 5.91, 31.95], [-9.99, 7.57, 30.96], [-7.61, 8.49, 31.1]], "relaxed_positions_A": [[-7.99, 5.25, 7.95], [-6.0, 9.75, 7.26], [-5.99, 8.52, 9.39], [-7.99, 7.1, 9.51], [-7.99, 5.65, 11.5], [-5.99, 9.89, 11.46], [-5.99, 8.51, 13.48], [-7.99, 7.09, 13.48], [-7.99, 5.67, 15.48], [-5.99, 9.92, 15.48], [-5.99, 8.51, 17.48], [-7.99, 7.09, 17.48], [-7.99, 5.67, 19.48], [-5.99, 9.92, 19.48], [-5.99, 8.51, 21.47], [-7.99, 7.09, 21.47], [-7.99, 5.67, 23.47], [-5.99, 9.92, 23.47], [-6.02, 8.48, 25.45], [-8.01, 7.07, 25.53], [-8.03, 5.56, 27.49], [-6.09, 9.93, 27.41], [-6.19, 8.43, 29.33], [-8.07, 6.47, 29.83], [-4.0, 5.25, 7.95], [-6.0, 4.08, 7.26], [-5.99, 2.85, 9.39], [-4.0, 7.1, 9.51], [-3.99, 5.65, 11.5], [-5.99, 4.22, 11.46], [-2.0, 8.51, 13.48], [-4.0, 7.09, 13.48], [-4.0, 5.67, 15.48], [-5.99, 4.25, 15.48], [-2.0, 8.51, 17.48], [-4.0, 7.09, 17.48], [-4.0, 5.67, 19.48], [-5.99, 4.25, 19.48], [-2.0, 8.51, 21.47], [-4.0, 7.09, 21.47], [-4.0, 5.67, 23.47], [-5.99, 4.25, 23.47], [-2.04, 8.46, 25.43], [-4.03, 7.04, 25.5], [-4.01, 5.5, 27.42], [-6.06, 4.15, 27.44], [-2.3, 8.47, 29.48], [-4.15, 6.81, 29.54], [-7.99, 10.93, 7.95], [1.99, 4.08, 7.26], [2.0, 2.85, 9.39], [-0.0, 1.43, 9.51], [-7.99, 11.33, 11.5], [2.0, 4.22, 11.46], [2.0, 2.84, 13.48], [0.0, 1.42, 13.48], [0.0, 0.0, 15.48], [2.0, 4.25, 15.48], [2.0, 2.84, 17.48], [0.0, 1.42, 17.48], [0.0, 0.0, 19.48], [2.0, 4.25, 19.48], [2.0, 2.84, 21.47], [0.0, 1.42, 21.47], [0.0, 0.0, 23.47], [2.0, 4.25, 23.47], [-9.91, 8.61, 25.53], [0.07, 1.54, 25.39], [0.1, 0.32, 27.47], [2.15, 4.5, 27.47], [2.53, 3.95, 29.82], [0.39, 2.1, 29.26], [-0.0, 5.25, 7.95], [-2.0, 4.08, 7.26], [-2.0, 2.85, 9.39], [-0.0, 7.1, 9.51], [0.0, 5.65, 11.5], [-2.0, 4.22, 11.46], [-2.0, 2.84, 13.48], [0.0, 7.09, 13.48], [0.0, 5.67, 15.48], [-2.0, 4.25, 15.48], [-2.0, 2.84, 17.48], [0.0, 7.09, 17.48], [0.0, 5.67, 19.48], [-2.0, 4.25, 19.48], [-2.0, 2.84, 21.47], [0.0, 7.09, 21.47], [0.0, 5.67, 23.47], [-2.0, 4.25, 23.47], [-2.01, 2.81, 25.47], [-0.02, 7.07, 25.45], [-0.05, 5.59, 27.4], [-2.02, 4.1, 27.55], [-2.13, 2.9, 29.75], [-0.25, 6.98, 29.39], [1.41, 4.18, 43.14], [-7.94, 10.57, 43.14], [-0.27, 5.96, 42.51], [-1.76, 1.0, 42.45], [-10.76, 5.25, 40.96], [2.73, 4.54, 40.84], [1.07, 6.33, 40.14], [-0.61, 1.34, 40.14], [-8.09, 10.56, 38.72], [1.56, 4.2, 38.72], [-1.77, 1.0, 38.02], [-0.27, 5.96, 37.93], [2.73, 4.54, 36.43], [0.23, 3.83, 36.34], [-0.44, 1.36, 35.63], [0.89, 6.31, 35.63], [1.37, 4.16, 34.21], [-7.92, 10.57, 34.2], [0.72, 1.66, 33.49], [-1.78, 1.0, 33.45], [-10.8, 5.16, 31.82], [2.69, 4.56, 32.01], [1.06, 6.08, 31.07], [-0.65, 1.15, 31.06], [-4.58, 7.01, 43.14], [-1.94, 7.74, 43.14], [-6.26, 8.8, 42.51], [-7.76, 3.83, 42.45], [-4.76, 2.42, 40.96], [-3.26, 7.38, 40.84], [-4.92, 9.16, 40.14], [-6.6, 4.18, 40.14], [-2.1, 7.72, 38.72], [-4.44, 7.04, 38.72], [-7.76, 3.84, 38.02], [-6.26, 8.8, 37.93], [-3.27, 7.38, 36.43], [-5.76, 6.67, 36.34], [-6.42, 4.2, 35.62], [-5.1, 9.14, 35.62], [-4.62, 7.02, 34.2], [-1.9, 7.74, 34.19], [-5.23, 4.57, 33.49], [-7.72, 3.79, 33.45], [-4.67, 2.42, 31.9], [-3.17, 7.42, 31.72], [-4.91, 9.17, 31.15], [-6.55, 4.3, 31.23], [-3.58, 2.76, 43.14], [-0.95, 3.48, 43.14], [-5.26, 4.54, 42.51], [-2.76, 5.25, 42.45], [0.23, 3.83, 40.96], [-2.27, 3.13, 40.84], [-3.92, 4.91, 40.14], [-1.61, 5.59, 40.14], [-1.1, 3.47, 38.72], [-3.44, 2.78, 38.72], [-2.77, 5.25, 38.02], [-5.26, 4.54, 37.93], [-2.27, 3.13, 36.43], [-4.76, 2.42, 36.34], [-1.44, 5.62, 35.62], [-4.08, 4.91, 35.62], [-3.59, 2.79, 34.22], [-0.93, 3.49, 34.2], [-0.26, 5.93, 33.48], [-2.77, 5.33, 33.38], [0.24, 3.71, 31.85], [-2.27, 3.26, 32.03], [-3.92, 4.93, 31.08], [-1.48, 5.48, 31.03], [-9.58, 5.6, 43.14], [-6.94, 6.32, 43.14], [0.73, 1.71, 42.51], [-8.76, 8.09, 42.45], [-5.76, 6.67, 40.96], [-8.26, 5.96, 40.84], [-9.92, 7.75, 40.14], [-7.6, 8.43, 40.14], [-7.09, 6.31, 38.72], [-9.43, 5.62, 38.72], [-8.76, 8.09, 38.02], [0.73, 1.71, 37.93], [-8.26, 5.96, 36.43], [-10.76, 5.25, 36.34], [-7.43, 8.45, 35.62], [-10.1, 7.71, 35.63], [-9.6, 5.56, 34.19], [-6.92, 6.31, 34.2], [-6.28, 8.78, 33.48], [-8.79, 8.06, 33.46], [-5.76, 6.7, 31.87], [-8.29, 5.91, 31.99], [-9.98, 7.52, 31.0], [-7.65, 8.45, 31.1]], "largest_force_eV_per_A": 0.038}, "notes_on_the_results": {"warnings": ["The joined cell has rearranged, moving an atom of Al in AlGaAs₂ by 1.3 Å, and another search could end elsewhere."]}, "run_times": ["structure search with the learned potential PET-MAD and D3 (192 atoms): 295 s on 16 vCPUs (Intel Xeon).", "r²SCAN+rVV10 potentials and edges of a bulk crystal in our DFT code (4 atoms): 7 s on 16 vCPUs (Intel Xeon).", "HSE06 band edges of a bulk crystal in our DFT code (4 atoms): 9 s on 16 vCPUs (AMD EPYC).", "r²SCAN+rVV10 relaxation of a slab in our DFT code, 7 runs (96 to 192 atoms): 95 to 805 s each on 16 vCPUs (AMD EPYC, Intel Xeon).", "r²SCAN+rVV10 single point of a slab in our DFT code, 3 runs (192 atoms): 486 to 821 s each on 60 vCPUs (AMD EPYC, Intel Xeon).", "r²SCAN+rVV10 single point of a slab in our DFT code, 4 runs (96 atoms): 178 to 282 s each on 16 vCPUs (AMD EPYC)."]}